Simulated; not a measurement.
{"formula": "K2YNb6Cl18", "space_group": "R-3", "property": "magnetic ground state among collinear orders", "method": {"name": "r²SCAN", "program": "dft", "known_error": "On insulators without a U in our tests, it told rightly whether a magnet has a net moment or is an antiferromagnet in 124 of 135, missed measured ordered moments by 0.4 μB on average, and gave an order to 9 of 22 that really have none. Its competing phases and elements may have used any of our builds. Put on one zero, their energies agreed within 0.13 meV per atom in nine of ten, but about one magnetic run in fifty ended in another state."}, "notes": ["The moments are spins alone, and a site's is that within a sphere whose radius is about 0.4 of its atom's shortest bond."], "caution": "Some of these results are doubtful; see the notes after them.", "structure": {"cell": {"a": 9.366, "c": 25.575}, "sites": [["K", "6c", 0, 0, 0.2794], ["Y", "3a", 0, 0, 0], ["Nb", "18f", 0.0413, 0.1992, 0.5444], ["Cl", "18f", 0.0324, 0.2475, 0.9405], ["Cl", "18f", 0.0477, 0.2302, 0.3898], ["Cl", "18f", 0.0525, 0.2444, 0.1676]], "relaxed_in": "r²SCAN", "starting_structure": "a guess, made by putting other elements into another crystal's structure, and relaxing or resizing it with learned potentials"}, "values": {"magnetic_order": "ferromagnetic", "kind_of_order_is_decided_in_this_method": false, "net_moment_μB_per_formula_unit": 1.0, "magnetisation_T": 0.018, "site_moments_μB": {"Nb": 0.1}, "list_of_orders": [{"order": "parallel spins", "energy_meV_per_magnetic_atom": 0}, {"order": "no moments", "energy_meV_per_magnetic_atom": 17.1}]}, "ground_state": {"method": "r²SCAN", "program": "dft", "energy_above_hull_meV_per_atom": 10}, "notes_on_the_results": {"notes": ["No state with opposed spins was obtained to compare with parallel ones, so the kind of order isn't decided.", "By their coarse meshes of k-points, the list's energies can be several meV off.", "This is the lowest state found from three collinear starts. The list's distances and energies, per Nb, are from rougher runs with fewer k-points, on the structure relaxed from parallel spins. With the full k-points, and relaxed only where that promised a gain, the best other state lies 17.0 meV per Nb higher. In the list, the state at +17.1 is a metal.", "In r²SCAN, a gap as narrow as this crystal's is often half the real one, or less."]}}